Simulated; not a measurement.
{"formula": "InTa6Cl18", "space_group": "R-3", "property": "Bader charges", "method": {"name": "r²SCAN, with Bader's analysis of the density", "program": "our DFT code", "known_error": "In our tests on over 100 crystals, our DFT code's and VASP's mean charges of an element differed by 0.01 e in the median, and by about 0.3 e at most, in perchlorates, where our DFT code's match a calculation with all the electrons."}, "notes": ["Sites are numbered by element in the order of the structure's list, and are given only where an element's atoms differ by 0.05 e or more.", "A Bader charge is not an oxidation state: in a salt it's usually smaller, and in an alloy it also counts how the atoms share the space.", "Our own script averages the atoms' charges, and gives any maximum of the density on a bond between two like atoms of a non-metal or metalloid to those atoms.", "The values leave out spin–orbit coupling.", "The remaining notes are on the crystal's structure and ground state.", "r²SCAN can choose the wrong magnetic order, or give one to a crystal that really has none."], "caution": "The crystal's structure or ground state is in some doubt; see the notes after the results.", "structure": {"cell": {"a": 9.3, "c": 25.055}, "sites": [["In", "3a", 0, 0, 0], ["Ta", "18f", 0.0461, 0.1991, 0.5475], ["Cl", "18f", 0.024, 0.2367, 0.9417], ["Cl", "18f", 0.0493, 0.2522, 0.1676], ["Cl", "18f", 0.0531, 0.2338, 0.3889]], "relaxed_in": "r²SCAN", "starting_structure": "a guess, made by putting other elements into another crystal's structure, and relaxing or resizing it with learned potentials"}, "values": {"mean_charges_e": {"In": 1.76, "Ta": 1.51, "Cl": -0.6}, "charges_of_unlike_sites_e": {"Cl1": -0.64, "Cl2": -0.59, "Cl3": -0.58}, "mean_basin_volumes_Å3": {"In": 14.1, "Ta": 13.7, "Cl": 27.3}}, "ground_state": {"method": "r²SCAN", "program": "our DFT code", "energy_above_hull_meV_per_atom": 2, "magnetic_order": "ferromagnetic", "kind_of_order_is_decided_in_this_method": false}, "notes_on_the_results": {"notes": ["The basins leave out 6% of the cell, where the density is under 0.001 electrons per bohr³.", "The remaining notes are on the crystal's structure and ground state.", "In r²SCAN, a gap as narrow as this crystal's is often half the real one, or less."]}, "run_times": {"this_property": ["Our DFT code, r²SCAN single point with Bader charges (25 atoms, 4×4×4 k-mesh, spin-polarised): 20 s on 16 vCPUs (AMD EPYC)."]}}